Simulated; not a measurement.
{"property": "ideal biaxial strength", "host": "PtAl2", "host_structure": "fluorite-type", "load": "biaxial tension in (1 1 0)", "series": ["Ideal strengths of fluorite-type PtAl2", "The ideal strength of fluorite-type crystals in biaxial tension in (1 1 0)"], "definition": "The crystal is stretched equally along x and y, in (1 1 0), as in a strained film. It is free along the normal, and its atoms relax. The stress is the mean of xx and yy. The x axis is along [0 0 1]. The ideal strength is the first peak of the true stress against the engineering strain, along a path that keeps the cell's periodicity and the symmetry that the load leaves. It is an upper bound for a crystal with no defects, and real ones usually fail far below it.", "method": "r²SCAN, PBEsol and RPBE each relaxed the crystal and followed its own path, in VASP 6.6.1 (a patched build), in a cell of 3 atoms with 2,744 k-points and Methfessel–Paxton smearing of 0.2 eV. All values are from plane waves to 600 eV and the PAW datasets Pt_sv_GW and Al. Stresses were corrected for the basis's Pulay stress. An optimiser of ours relaxed whatever the load's symmetry leaves free, until what was left should change the stress by about 1% or 0.02 GPa, though a point, even the peak, can be some 6% high where the crystal is about to give way. The highest point was then nudged, within that symmetry, and relaxed again more tightly. A fall of under 2% or 0.12 GPa isn't counted as a peak. The peak is the highest calculated point, so its strain can be off by half a step, and its stress can be about 2% low. The runs had no spin, and at the highest stress a start from parallel moments found no lower state. r²SCAN's path was tested near its highest stress, and further back if it was unstable there. The test took the phonons by finite displacements (Phonopy), at the 8 wavevectors of a supercell of 24 atoms with 192 k-points, and long waves in every direction from the elastic constants under that stress. It misses instabilities at other wavevectors, and any that has healed by that strain. Wavevectors are in the conventional cell's reciprocal vectors. There is no spin–orbit coupling, zero-point motion or temperature.", "known_errors": "Values of this sort haven't been checked against measurements. In a sample of cases, a finer k-mesh with less smearing moved most peaks by under 1%, but several metals' by up to 7%. Where a curve pauses, the mesh can also decide whether that pause counts as the first peak, and so change the value severalfold. Single points in a second code, our DFT code, on the same structures gave most peak stresses within 2%, and all over 1 GPa within 6%. A metal's first slope is less certain than its peak. ", "peak_stress_GPa": {"r2SCAN": 5.46, "PBEsol": 4.92, "RPBE": 4.7}, "agreement": "The methods span 0.76 GPa, or 15% of their mean size.", "strain_at_the_peak_percent": {"r2SCAN": 5.0, "PBEsol": 4.5, "RPBE": 4.9}, "how_the_path_ends": {"r2SCAN, PBEsol and RPBE": "The stress passes through a smooth peak."}, "earlier_instability": "In r²SCAN the path becomes unstable at about 3.6% strain and 4.8 GPa, which is 88% of its highest stress, by a soft phonon at q = (0.5, 0.5, -0.5). Beyond that the crystal would leave this path. It may fail there, or turn into a less symmetric form that carries more, which wasn't followed.", "peak_stress_over_modulus_under_this_load_r2SCAN": 0.028, "unstrained_crystal": {"space_group": "Fm-3m (225)", "conventional_cell_to_which_the_indices_refer": {"r2SCAN": {"a_ang": 5.899}, "PBEsol": {"a_ang": 5.896}, "RPBE": {"a_ang": 5.977}}, "modulus_under_this_load_from_the_elastic_constants_r2SCAN_GPa": 195, "the_same_from_a_parabola_through_the_path's_first_three_points_r2SCAN_GPa": 203, "structure_r2SCAN": {"cell_ang": [[2.949, -2.086, 2.086], [2.949, 2.086, 2.086], [0.0, 0.0, 4.171]], "atoms_ang": ["Pt 0.000 0.000 0.000", "Al 1.475 0.000 2.086", "Al 4.424 0.000 6.257"]}}, "path_r2SCAN": {"columns": ["strain_percent", "stress_GPa", "energy_meV_per_atom", "volume_change_percent", "strain_along_z_percent", "the_Al–Al_bond_that_stretches_most_ang"], "rows": ["0.0 | 0.0 | 0.0 | 0.0 | 0.0 | 2.949", "0.8 | 1.49 | 1.3 | 0.7 | -0.9 | 3.003", "2.0 | 3.22 | 7.5 | 1.5 | -2.4 | 3.092", "3.0 | 4.16 | 15.4 | 1.9 | -3.9 | 3.174", "4.0 | 5.19 | 25.3 | 2.3 | -5.4 | 3.255", "4.5 | 5.42 | 30.9 | 2.3 | -6.3 | 3.299", "5.0 | 5.46 | 36.5 | 2.2 | -7.3 | 3.346", "5.5 | 5.43 | 42.2 | 2.0 | -8.4 | 3.394", "6.0 | 4.89 | 47.5 | 1.4 | -9.7 | 3.452"]}, "tests_of_stability_r2SCAN": {"columns": ["strain_percent", "lowest_phonon", "stiffness_of_the_softest_long_wave_GPa"], "rows": ["3.0 | 1.10 THz at q = (0.5, 0.5, -0.5) | 13.6", "4.0 | 0.87i THz at q = (0.5, 0.5, -0.5) | 6.6", "4.5 | 1.44i THz at q = (0.5, 0.5, -0.5) | -2.0"]}, "path_PBEsol_strain_percent_and_stress_GPa": "0.0 -0.01; 0.8 1.42; 2.0 3.0; 3.0 3.9; 4.0 4.78; 4.5 4.92; 5.0 4.89; 6.0 4.19", "path_RPBE_strain_percent_and_stress_GPa": "0.0 0.01; 0.8 1.3; 2.0 2.74; 3.0 3.61; 4.0 4.49; 4.9 4.7; 5.2 4.68; 5.4 4.66; 5.7 4.56; 6.0 4.35", "at_the_highest_stress_r2SCAN": {"space_group": "Immm (71)", "stresses_xx_yy_zz_yz_xz_xy_GPa_tension_positive": [3.42, 7.5, 0.0, 0.0, 0.0, 0.0], "bonds_in_the_cell_with_their_lengths_unstrained_and_here_ang": ["1 Al–Al: 2.95 to 3.35", "4 Pt–Al: 2.55 to 2.61", "4 Pt–Al: 2.55 to 2.56", "4 Al–Al: 2.95 to 2.93", "1 Al–Al: 2.95 to 2.85"], "structure": {"cell_ang": [[3.097, -2.19, 1.933], [3.097, 2.19, 1.933], [0.0, 0.0, 3.867]], "atoms_ang": ["Pt 0.000 0.000 0.000", "Al 1.673 0.000 1.933", "Al 4.521 0.000 5.800"]}}, "run_times": ["r²SCAN relaxation of the crystal, in VASP (3 atoms): 270 s on 16 vCPUs (AMD EPYC).", "r²SCAN relaxations along the path, in VASP, 2 runs (3 atoms): 835 to 1,272 s each on 16 vCPUs (AMD EPYC).", "r²SCAN single point at the peak, and a trial of moments, in VASP (3 atoms): 261 s on 16 vCPUs (AMD EPYC).", "r²SCAN phonons and stiffness of the unstrained crystal, in VASP (24 atoms): 1,418 s on 32 vCPUs (AMD EPYC).", "r²SCAN phonons and stiffness of the strained crystal, in VASP, 3 runs (24 atoms): 2,326 to 3,278 s each on 32 vCPUs (AMD EPYC, Intel Xeon).", "PBEsol relaxation of the crystal, in VASP (3 atoms): 20 s on 16 vCPUs (Intel Xeon).", "PBEsol relaxations along the path, in VASP (3 atoms): 399 s on 16 vCPUs (AMD EPYC).", "RPBE relaxation of the crystal, in VASP (3 atoms): 33 s on 16 vCPUs (AMD EPYC).", "RPBE relaxations along the path, in VASP (3 atoms): 661 s on 16 vCPUs (AMD EPYC)."]}